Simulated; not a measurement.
{"formula": "La4Pt2Ag5", "space_group": "P2/m", "property": "orbital make-up of the electronic states", "method": {"name": "r²SCAN, with Löwdin's projections of the states", "program": "our DFT code", "known_error": "In our tests on 61 crystals, our DFT code and VASP agreed within 0.05 eV on a centre and 1 point on a share nine times in ten, but another choice of orbitals often changes a share by 10 to 60% of itself, and typically moves a centre by 0.1 eV, or by 0.3 for an early metal's d and 0.7 for a metal's p."}, "notes": ["Our DFT code projects the states on free atoms' orbitals, made orthogonal by Löwdin's method, and our own script averages over energy, so counts and shares are approximate.", "A shell's centre is the mean energy of the middle 80% of its filled states, over all its element's atoms, and its marks are the means around their 10% and 90% points. Its count includes its share of the bonds, so a formally empty shell has one too.", "Energies are from the Fermi level, and states are counted down to −12 eV, or −17 for La 5d. A shell may have gaps between its marks, so its centre is a mean and needn't be a level. Weight in a distant band can pull a mark far out, and the centre too.", "Densities of states are of both spins, and are converged to about 5%, except beside narrow peaks and in dips. Those at the Fermi level are averaged over about 0.1 eV, so beside a steep edge they take in its tail.", "The rest of the states lies in shells that aren't named, such as most elements' outer s, or in no orbital, as between the atoms. Most metals' empty p shells aren't projected on, so their neighbours' counts and shares take in part of that weight.", "The d shell of La is wide enough to take in part of the neighbours' states, so its weight in the filled states and at the Fermi level can be too high.", "The f shell of La is empty in the free atom, so its count is mixed in from other states, and its weight in the filled states and at the Fermi level depends much on the projection.", "These states are calculated without spin–orbit coupling, which would split Pt 5d."], "values": {"filled_shells": {"La 5d": {"electrons_per_atom": 2.2, "centre_eV": -2.46, "lower_mark_eV": -5.2, "upper_mark_eV": -0.2}, "La 4f": {"electrons_per_atom": 0.2, "centre_eV": -2.51, "lower_mark_eV": -5.0, "upper_mark_eV": -0.2}, "Pt 5d": {"electrons_per_atom": 8.9, "centre_eV": -3.59, "lower_mark_eV": -4.9, "upper_mark_eV": -2.4}, "Ag 4d": {"electrons_per_atom": 9.8, "centre_eV": -5.03, "lower_mark_eV": -5.7, "upper_mark_eV": -4.2}}, "states_at_the_fermi_level_per_eV_per_atom": 0.64, "mean_states_per_eV_per_atom_in_ranges_from_the_fermi_level": {"−1.5 to 0 eV": 0.43, "−0.3 to 0 eV": 0.58, "0 to 0.3 eV": 0.71, "0 to 1.5 eV": 0.91}, "shares_at_the_fermi_level_percent": {"La 5d": 59, "La 4f": 6, "Pt 5d": 4, "Ag 4d": 3, "the rest": 28}, "states_at_the_fermi_level_per_eV_per_atom_of_its_element": {"La 5d": 1.04, "La 4f": 0.11, "Pt 5d": 0.13, "Ag 4d": 0.041}}, "structure": {"cell": {"a": 7.496, "b": 3.953, "c": 9.353, "beta": 94.88}, "sites": [["La", "2m", 0.2627, 0, 0.5648], ["La", "2m", 0.3069, 0, 0.1389], ["Pt", "2n", 0.4278, 0.5, 0.3526], ["Ag", "1b", 0, 0.5, 0], ["Ag", "2n", 0.0395, 0.5, 0.3126], ["Ag", "2n", 0.3154, 0.5, 0.8559]], "relaxed_in": "r²SCAN", "starting_structure": "a guess, made by putting other elements into a known structure and scaling its cell"}, "ground_state": {"method": "r²SCAN", "program": "our DFT code", "energy_above_hull_meV_per_atom": 73, "magnetic_order": "none"}, "notes_on_the_results": {"notes": ["Within 1.5 eV of the Fermi level the density of states, per eV and atom and averaged over about 0.1 eV, is highest (1.13) at +1.30 eV. Within 1.5 eV of the Fermi level it is lowest (0.29) at −1.10 eV."]}, "run_times": {"this_property": ["Our DFT code, r²SCAN single point with density of states (11 atoms, 180 k-points, 1,071-point k-mesh for the density of states): 51 s on 16 vCPUs (Intel Xeon)."]}}